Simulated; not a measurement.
{"formula": "Y10NiSi5", "space_group": "Fmm2", "property": "orbital make-up of the electronic states", "method": {"name": "r²SCAN, with Löwdin's projections of the states", "program": "our DFT code", "known_error": "In our tests on 61 crystals, our DFT code and VASP agreed within 0.05 eV on a centre and 1 point on a share nine times in ten, but another choice of orbitals often changes a share by 10 to 60% of itself, and typically moves a centre by 0.1 eV, or by 0.3 for an early metal's d and 0.7 for a metal's p."}, "notes": ["Our DFT code projects the states on free atoms' orbitals, made orthogonal by Löwdin's method, and our own script averages over energy, so counts and shares are approximate."], "caution": "The crystal's structure or ground state is in some doubt; see the notes after the results.", "values": {"filled_shells": null, "shares_at_the_fermi_level_percent": null}, "structure": {"cell": {"a": 10.375, "b": 13.903, "c": 10.689}, "sites": [["Y", "8c", 0, 0.1489, 0], ["Y", "8c", 0, 0.1445, 0.3392], ["Y", "8d", 0.2317, 0, 0.9079], ["Y", "16e", 0.1685, 0.1454, 0.6625], ["Ni", "4a", 0, 0, 0.7726], ["Si", "4a", 0, 0, 0.5423], ["Si", "8b", 0.25, 0.25, 0.4153], ["Si", "8d", 0.1208, 0, 0.1675]], "relaxed_in": "r²SCAN", "starting_structure": "a guess, made by putting other elements into another crystal's structure, and relaxing or resizing it with learned potentials"}, "ground_state": {"method": "r²SCAN", "program": "our DFT code", "energy_above_hull_meV_per_atom": 45, "magnetic_order": "ferromagnetic", "kind_of_order_is_decided_in_this_method": false}, "notes_on_the_results": {"notes": ["A run for this analysis departs from the ground state's: a moment differs by 0.63 μB. So one of the two isn't converged, or they are in different states. For that reason its figures, which follow, don't count as the crystal's values. Filled states per atom, of the shells that this analysis covers, with their centre, and in brackets their mean energies around the 10% and the 90% mark: Y 4d, 2.1 electrons at −1.75 eV (−5.29 to −0.22); Ni 3d, 8.8 electrons at −1.98 eV (−2.56 to −1.24); Si 3p, 3.2 electrons at −2.42 eV (−3.94 to −1.17). Energies are from the Fermi level, and states are counted down to −12 eV, or −17 for Y 4d and Si 3p. A shell may have gaps between its marks, and a little weight in a distant band can pull either one far out. The d shell of Y is wide enough to take in part of its neighbours' states, so its count can be too high.", "A run for this analysis departs from the ground state's: a moment differs by 0.63 μB. So one of the two isn't converged, or they are in different states. For that reason its figures, which follow, don't count as the crystal's values. States at the Fermi level, per eV and per atom of each element: Y 4d 0.848, Ni 3d 0.315 and Si 3p 0.122. So the states there are 81% Y 4d, 3% Ni 3d, 6% Si 3p and 10% in other orbitals. The d shell of Y is wide enough to take in part of its neighbours' states, so its share can be too high. All the states, of both spins, per eV and atom: 0.651 at the Fermi level. Below it they average 0.688 over 0.3 eV and 0.646 over 1.5 eV, and above it 0.814 and 0.879. Within 1.5 eV of the Fermi level, and averaged over about 0.1 eV, that density is highest (1.35) at +0.60 eV, and stays above half of that from +0.03 to +1.18 eV. It is lowest (0.31) at −0.90 eV.", "The remaining notes are on the crystal's structure and ground state.", "The magnetic order is undecided, since the lowest states are too close to rank with confidence. DFT often gives a metal weak moments that the real one lacks, so this one's may not be real."]}, "run_times": {"this_property": ["Our DFT code, r²SCAN single point with density of states, 2 runs (16 atoms, 10×10×10 k-mesh for the density of states, spin-polarised): 8.7 min (6×6×6 k-mesh) and 24 min (8×8×8 k-mesh) on 16 vCPUs (Intel Xeon)."]}}